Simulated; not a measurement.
{"property": "ideal shear strength", "host": "BeO", "host_structure": "wurtzite", "load": "shear on (0 0 0 1) along [1 -1 0 0]", "series": ["Ideal strengths of wurtzite BeO", "The ideal strength of wurtzite crystals in shear on (0 0 0 1) along [1 -1 0 0]"], "definition": "The crystal's (0 0 0 1) planes, whose normal is z, are sheared evenly towards [1 -1 0 0], which is x, with its atoms and the other five stresses relaxed. The ideal strength is the first peak of the true stress against the engineering strain, along a path that keeps the cell's periodicity and the symmetry that the load leaves. It is an upper bound for a crystal with no defects, and real ones usually fail far below it.", "method": "r²SCAN, PBEsol and RPBE each relaxed the crystal and followed its own path, in VASP 6.6.1 (a patched build), in a cell of 4 atoms with 3,888 k-points and Gaussian smearing of 0.1 eV. All values are from plane waves to 600 eV and the PAW datasets Be and O_GW_new. Stresses were corrected for the basis's Pulay stress. An optimiser of ours relaxed whatever the load's symmetry leaves free, until what was left should change the stress by about 1% or 0.02 GPa, though a point, even the peak, can be some 6% high where the crystal is about to give way. The highest point was then nudged, within that symmetry, and relaxed again more tightly. A fall of under 2% or 0.03 GPa isn't counted as a peak. The peak is the highest calculated point, so its strain can be off by half a step, and its stress can be about 2% low. HSE06 is a single point at r²SCAN's peak, on 375 k-points. Its stress is the slope of its energy along that path, with r²SCAN's change to the finer mesh added, so it only estimates its own peak. The runs had no spin. r²SCAN's path was tested near its highest stress, and further back if it was unstable there. The test took the phonons by finite displacements (Phonopy), at the 8 wavevectors of a supercell of 32 atoms with 108 k-points, and long waves in every direction from the elastic constants under that stress. It misses instabilities at other wavevectors, and any that has healed by that strain. Wavevectors are in the conventional cell's reciprocal vectors. Gaps are those on the k-mesh. There is no spin–orbit coupling, zero-point motion or temperature.", "known_errors": "On the cases calculated so far, the main method missed its check against published measurements, most of them taken from abstracts or at second hand: a crystal's lowest limit in shear differed from the stress at an indenter's first pop-in by 38% (1.9 GPa) at the median of 22 crystals, and was the higher in 12, and the order was right in 83% of the pairs whose measurements differ by over 30%. In a sample of cases, a finer k-mesh with less smearing moved most peaks by under 1%, but several metals' by up to 7%. Where a curve pauses, the mesh can also decide whether that pause counts as the first peak, and so change the value severalfold. Single points in a second code, our DFT code, on the same structures gave most peak stresses within 2%, and all over 1 GPa within 6%. Where PBEsol's peak was estimated in the same way as HSE06's, as a test, it missed that functional's own by 1% at the median, but by over 10% in a few cases.", "peak_stress_GPa": {"r2SCAN": 27.5, "PBEsol": 25.5, "RPBE": 25.1, "HSE06": 27.6}, "agreement": "The methods span 2.5 GPa, or 9% of their mean size.", "strain_at_the_peak_percent": {"r2SCAN": 28.0, "PBEsol": 29.8, "RPBE": 29.8}, "how_the_path_ends": {"r2SCAN, PBEsol and RPBE": "The stress passes through a smooth peak."}, "earlier_instability": "In r²SCAN no tested phonon or long wave is clearly unstable at a strain of 28.0%, where the stress is 100% of its highest.", "peak_stress_over_modulus_under_this_load_r2SCAN": 0.187, "unstrained_crystal": {"space_group": "P6_3mc (186)", "conventional_cell_to_which_the_indices_refer": {"r2SCAN": {"a_ang": 2.694, "c_ang": 4.376, "gamma": 120.0}, "PBEsol": {"a_ang": 2.696, "c_ang": 4.379, "gamma": 120.0}, "RPBE": {"a_ang": 2.735, "c_ang": 4.441, "gamma": 120.0}}, "modulus_under_this_load_from_the_elastic_constants_r2SCAN_GPa": 147, "the_same_from_a_parabola_through_the_path's_first_three_points_r2SCAN_GPa": 147, "structure_r2SCAN": {"cell_ang": [[2.333, 1.347, 0.0], [-2.333, 1.347, 0.0], [0.0, 0.0, 4.376]], "atoms_ang": ["Be -0.778 1.347 -0.002", "Be 0.778 1.347 2.186", "O -0.778 1.347 1.651", "O 0.778 1.347 3.839"]}}, "path_r2SCAN": {"columns": ["strain_percent", "stress_GPa", "energy_meV_per_atom", "volume_change_percent", "strain_along_z_percent", "the_Be–O_bond_that_stretches_most_ang", "gap_eV"], "rows": ["0.0 | 0.0 | 0.0 | 0.0 | 0.0 | 1.645 | 8.53", "1.4 | 2.05 | 0.6 | 0.0 | 0.0 | 1.65 | 8.5", "3.5 | 5.09 | 3.8 | 0.0 | 0.1 | 1.658 | 8.43", "7.0 | 9.98 | 15.2 | 0.0 | 0.2 | 1.672 | 8.28", "10.5 | 14.5 | 33.7 | 0.0 | 0.5 | 1.688 | 8.12", "14.0 | 18.4 | 58.7 | 0.1 | 0.8 | 1.706 | 7.96", "17.5 | 21.7 | 89.3 | 0.1 | 1.1 | 1.727 | 7.79", "21.0 | 24.3 | 124.6 | 0.1 | 1.4 | 1.748 | 7.64", "24.5 | 26.3 | 163.4 | 0.0 | 1.8 | 1.772 | 7.5", "28.0 | 27.5 | 204.4 | -0.1 | 2.1 | 1.789 | 7.38", "31.5 | 26.9 | 246.6 | -0.5 | 2.6 | 1.762 | 7.35"]}, "tests_of_stability_r2SCAN": {"columns": ["strain_percent", "lowest_phonon", "stiffness_of_the_softest_long_wave_GPa"], "rows": ["28.0 | 2.24 THz at q = (0, 0, 0.5) | 20.9"]}, "path_PBEsol_strain_percent_and_stress_GPa": "0.0 0.0; 1.4 1.91; 3.5 4.75; 7.0 9.31; 10.5 13.5; 14.0 17.2; 17.5 20.3; 21.0 22.7; 24.5 24.5; 28.0 25.4; 29.8 25.5; 30.6 25.3; 31.5 24.4", "path_RPBE_strain_percent_and_stress_GPa": "0.0 0.0; 1.4 1.86; 3.5 4.63; 7.0 9.08; 10.5 13.2; 14.0 16.8; 17.5 19.8; 21.0 22.2; 24.5 23.9; 28.0 24.9; 29.1 25.1; 29.8 25.1; 30.6 24.7", "at_the_highest_stress_r2SCAN": {"space_group": "Cm (8)", "stresses_xx_yy_zz_yz_xz_xy_GPa_tension_positive": [0.05, 0.04, 0.04, 0.0, 27.5, 0.0], "bonds_in_the_cell_with_their_lengths_unstrained_and_here_ang": ["1 Be–O: 1.64 to 1.79", "1 Be–O: 1.65 to 1.76", "2 Be–O: 1.64 to 1.68", "1 Be–O: 1.65 to 1.68", "3 Be–O: 1.64 to 1.59"], "structure": {"cell_ang": [[2.264, 1.359, 0.0], [-2.264, 1.359, 0.0], [1.225, 0.0, 4.466]], "atoms_ang": ["Be -0.743 1.359 0.023", "Be 1.312 1.359 2.251", "O -0.379 1.359 1.668", "O 1.960 1.359 3.891"]}}, "gaps_there_on_HSE06's_mesh_eV": {"HSE06": 8.33, "r2SCAN": 7.38}, "run_times": ["r²SCAN relaxation of the crystal, in VASP (4 atoms): 136 s on 16 vCPUs (AMD EPYC).", "r²SCAN relaxations along the path, in VASP (4 atoms): 1,073 s on 16 vCPUs (AMD EPYC).", "HSE06 single point at the peak, in VASP (4 atoms): 347 s on 32 vCPUs (Intel Xeon).", "r²SCAN single point at the peak, in VASP (4 atoms): 15 s on 16 vCPUs (AMD EPYC).", "r²SCAN phonons and stiffness of the unstrained crystal, in VASP (32 atoms): 719 s on 32 vCPUs (Intel Xeon).", "r²SCAN phonons and stiffness of the strained crystal, in VASP (32 atoms): 2,189 s on 32 vCPUs (AMD EPYC).", "PBEsol relaxation of the crystal, in VASP (4 atoms): 19 s on 16 vCPUs (AMD EPYC).", "PBEsol relaxations along the path, in VASP (4 atoms): 751 s on 16 vCPUs (AMD EPYC).", "RPBE relaxation of the crystal, in VASP (4 atoms): 33 s on 16 vCPUs (AMD EPYC).", "RPBE relaxations along the path, in VASP (4 atoms): 804 s on 16 vCPUs (AMD EPYC)."]}